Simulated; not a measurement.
{"title": "Diffusion of Ta through ZrC, as an interstitial", "series": ["Guests in ZrC, between the sites", "Ta in conducting carbides, between the sites"], "method": "Plane-wave PAW DFT in our DFT code, in a neutral periodic cell of the ideal crystal, of fixed size, at 0 K, with no zero-point energy or spin–orbit coupling. The learned potential PET-OMat-S 1.0 proposed starting structures, and gives none of the values. r²SCAN relaxed them with quicker settings: a 2×2×2 k-mesh, a smearing of 0.2 eV, coarser grids, larger cores for a host's late metals, and plane waves that fade out around 390 eV. r²SCAN's energies are single points at those structures, on a 5×5×5 mesh (interpolated from a coarser one) with that cutoff at 390 eV and a search for lower electronic and magnetic states, and are extrapolated from a smearing of 0.1 eV to none. PBEsol, RPBE and optB86b-vdW gave single points on the coarse mesh, with spin only where r²SCAN has moments and with those structures stretched to each one's own lattice, and take r²SCAN's correction for the mesh. Tantalum has 13 valence electrons.", "search": "The potential found 9 forms and tried 62 paths between them. r²SCAN then made 16 relaxations, screened the saddles that could matter by single points, and made 6 climbing-image elastic bands, from bent starts. No saddle's vibrations were calculated. The search lets the guest push out a host atom that stays near, but adds no other defect to the ideal crystal. This is diffusion through the perfect lattice, while in a real film grain boundaries are often much faster.", "definitions": "The migration barrier is the highest saddle of the lowest path found on which the guest can travel without end, over the defect's lowest form. The highest saddle over the guest's own element is the solution energy plus the barrier. The guest comes from body-centred cubic Ta. The host's formation energy takes its carbon from diamond. A relaxation volume is by how much the defect would swell a free crystal, and directions are on the conventional cell's three axes.", "known_errors": "Interstitials' barriers in compounds haven't been checked against measurements. In tests, a final mesh 1.6 times as dense moved 9 barriers by 0.01 eV on average (0.4% of their size, and 0.03 eV at most), and 21 vacancies' formation energies by 0.03 eV on average (1.4% of their size, and 0.13 eV at most). Cells of twice the size moved 14 barriers by 0.09 eV on average (3.0% of their size, and 0.39 eV at most), and 12 vacancies' formation energies by 0.07 eV on average (2.3% of their size, and 0.29 eV at most). VASP in our DFT code's place moved 7 barriers by 0.01 eV on average (0.3% of their size, and 0.02 eV at most), and 4 vacancies' formation energies by 0.01 eV on average (0.3% of their size, and 0.02 eV at most). The search can miss a lower path or form. Of 53 routes that a test searched again, twice as hard and with other potentials, 4 ended with a saddle or a resting form over 0.1 eV lower, and 2 with one that much higher, by up to 23% of the barrier. ", "host": {"name": "ZrC", "structure": "rock salt", "space_group": "Fm-3m (225)", "r²SCAN lattice constants, Å": [4.712, 4.712, 4.712], "r²SCAN bulk modulus, GPa": 230, "supercell": "128 sites, at least 13.33 Å from their images", "formation energy, eV per atom": {"r²SCAN": -1.06, "PBEsol": -0.93, "RPBE": -0.92, "optB86b-vdW": -0.99}, "r²SCAN mean Bader charges, e": {"Zr": 2.0, "C": -2.0}, "r²SCAN chemical potentials, in eV from the pure elements'": {"Zr-rich (where C vacancies cost nothing)": {"Zr": -0.98, "C": -1.14}, "C-rich": {"Zr": -2.13, "C": 0.0}}}, "values": {"migration barrier, eV": {"r²SCAN": 1.91, "PBEsol": 1.59, "RPBE": 1.6, "optB86b-vdW": 1.61}, "solution energy, eV": {"r²SCAN": 8.14, "PBEsol": 8.65, "RPBE": 8.26, "optB86b-vdW": 8.54}, "highest saddle over the guest's own element, eV": {"r²SCAN": 10.06, "PBEsol": 10.24, "RPBE": 9.86, "optB86b-vdW": 10.15}, "directions": "That barrier is for travel in all three dimensions.", "agreement": "r²SCAN, PBEsol, RPBE and optB86b-vdW put the migration barrier from 1.59 to 1.91 eV, a spread of 17% of r²SCAN's value."}, "rates": {"about": "Each is log₁₀ of a rate in s⁻¹, as ν exp(−E/kT) with that functional's energy. ν is 3 THz, the frequency in a sine-shaped well of the limiting hop's r²SCAN height, length and mass. That leaves out the entropy and the number of equivalent hops, which can add two or more decades, and an error of 0.1 eV is 0.75 decades at 400 °C.", "one interstitial's passages over the highest saddle": {"100 °C": {"r²SCAN": -13.4, "PBEsol": -8.9, "RPBE": -9.2, "optB86b-vdW": -9.2}, "400 °C": {"r²SCAN": -1.8, "PBEsol": 0.6, "RPBE": 0.5, "optB86b-vdW": 0.4}, "800 °C": {"r²SCAN": 3.5, "PBEsol": 5.0, "RPBE": 5.0, "optB86b-vdW": 4.9}}}, "the lowest form, in r²SCAN": {"form": "The guest lies off the sites, 2.03 Å from the nearest.", "guest's nearest atoms' distances, Å": {"C": [2.03, 2.03, 2.03, 2.03], "Zr": [2.51, 2.51, 2.51, 2.51]}, "guest's Bader charge, e": 1.34, "guest's Bader volume, Å³": 11.0, "guest's moment, μB": 0.0, "relaxation volume, Å³": 28.2, "atoms around the guest (x y z from it, Å)": "C 1.17 -1.17 1.17; C -1.17 1.17 1.17; C 1.17 1.17 -1.17; C -1.17 -1.17 -1.17; Zr -1.45 1.44 -1.45; Zr 1.44 -1.45 -1.45; Zr -1.45 -1.45 1.44; Zr 1.45 1.45 1.45"}, "the highest saddle, in r²SCAN": {"on a hop in which": "the guest moves 1.93 Å and an atom of Zr moves 1.89 Å", "guest's nearest atoms' distances, Å": {"C": [2.0, 2.0, 2.21], "Zr": [2.29, 2.47]}, "guest's Bader charge, e": 1.27, "guest's Bader volume, Å³": 12.1, "guest's moment, μB": 0.0, "relaxation volume, Å³": 28.5, "atoms around the guest (x y z from it, Å)": "C 1.70 -1.02 -0.25; C -1.02 1.70 -0.25; C -0.86 -0.86 1.84; Zr -1.61 -1.61 -0.30; Zr 1.73 1.74 -0.24; C -0.89 -0.89 -2.36; Zr 1.56 -0.96 2.22; Zr -0.96 1.56 2.22; C 1.44 1.44 2.08; Zr 1.49 -0.93 -2.56; Zr -0.93 1.49 -2.56; C 1.47 1.47 -2.55"}, "path": {"about": "Energies here are r²SCAN's with the quicker settings, over form A, which is the lowest with the final ones. These hops can be repeated without end, and each round advances the guest by 2.89 Å along [-1 -1 2] on average.", "forms": {"A": {"energy, eV": 0.0, "form": "The guest lies off the sites, 2.03 Å from the nearest."}, "B": {"energy, eV": 0.57, "form": "The guest is on a site of Zr, 0.55 Å from its centre. An atom of Zr (2.5 Å from the guest) lies off the sites, 2.09 Å from an atom of C."}}, "hops": [{"from": "A", "to": "B", "in which": "the guest moves 1.93 Å and an atom of Zr moves 1.89 Å", "top, eV": 1.92}, {"from": "B", "to": "A", "in which": "the guest moves 1.93 Å and an atom of Zr moves 1.89 Å", "top, eV": 1.92}]}, "run_times": ["r²SCAN relaxation of the perfect supercell, in our DFT code (128 atoms): 56 s on 16 vCPUs (AMD EPYC).", "r²SCAN single points at the full cutoff, on the fine mesh with a search for lower electronic states, and on the coarse mesh, in our DFT code (128 atoms): 667 s on 16 vCPUs (AMD EPYC).", "single points in PBEsol, RPBE, optB86b-vdW, in our DFT code (128 atoms): 83 s on 8 vCPUs (AMD EPYC).", "relaxations of a reference crystal or molecule in each functional, in our DFT code, 8 runs (1 to 8 atoms): 4 to 13 s each on 8 vCPUs (AMD EPYC).", "a search for forms and paths with the learned potential PET-OMat-S 1.0, which only proposes structures (129 atoms): 801 s on 8 vCPUs (AMD EPYC).", "a stretch of the search for the lowest path, which is many r²SCAN relaxations and elastic bands, in our DFT code (129 atoms): 169 s on one H100.", "r²SCAN single points at the full cutoff, on the fine mesh with a search for lower electronic states, and on the coarse mesh, in our DFT code, 2 runs (129 atoms): 28 to 32 s each on one H100.", "single points in PBEsol, RPBE, optB86b-vdW, in our DFT code (129 atoms): 15 s on one H100."]}